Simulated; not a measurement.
{"series": "Adsorption of the hydrides of Si, P, S and Cl on TiN(111), with a full layer of NH in the places of the next N, beyond DFT", "what_changes": "the element", "about": "These values are gathered from the members' own records, and the series may have further members that aren't given here. A pair of members is compared in the methods that have both. The methods disagree on it if two put it in opposite orders, each by more than any stated margin, and it's otherwise too close to tell if one is within that margin. Signs are counted likewise. A percentage is null where the mean size is within the margin. Agreement between methods doesn't show that they're right.", "quantities": [{"quantity": "adsorption energy, in eV", "methods_and_checks": ["Plane-wave PAW DFT, with one adsorbate in a periodic slab's cell. A learned potential proposed the poses, r²SCAN+rVV10 relaxed the best, and the other functionals took its lowest structure, which they relaxed again on metals and left as it was elsewhere, so another form may be lower in them. Each value is for the lowest structure found in which the adsorbate stays whole, counted from the clean slab and the free adsorbate, and is negative for binding. A member that reacted in every start, or in effect in its lowest structure, is missing. Reactions weren't searched for and no barrier was calculated, so a member with no remark on a lower product may be only metastable too. Members can also differ in their cell, as each one's coverage shows, and unlike surfaces in their slab's thickness and in how fully they're ended. The methods beyond DFT are single points on r²SCAN+rVV10's structures. The RPA takes the whole slab and PBEsol's orbitals, and rSE adds renormalised single excitations. A CCSD(T)-corrected value is RPA+rSE's on the slab, or failing that r²SCAN+rVV10's, plus CCSD(T)'s difference from it on a capped cluster."], "members": [{"member": "SiH4", "note": "1.1 per nm²; no bond to the surface; in r²SCAN+rVV10 its class is unchecked against measurements; in RPA its class is unchecked against measurements", "RPA": -0.16, "r²SCAN+rVV10": -0.21, "rev-vdW-DF2": -0.2, "vdW-DF2": -0.21}, {"member": "PH3", "note": "1.1 per nm²; no bond to the surface; in r²SCAN+rVV10 its class is unchecked against measurements; in RPA its class is unchecked against measurements", "RPA": -0.16, "r²SCAN+rVV10": -0.21, "rev-vdW-DF2": -0.2, "vdW-DF2": -0.21}, {"member": "H2S", "note": "1.1 per nm²; no bond to the surface; in r²SCAN+rVV10 its class is unchecked against measurements; in RPA its class is unchecked against measurements", "RPA": -0.18, "r²SCAN+rVV10": -0.26, "rev-vdW-DF2": -0.22, "vdW-DF2": -0.21}, {"member": "HCl", "note": "1.1 per nm²; no bond to the surface; the search also met a lower product of a reaction, at -0.75 eV in r²SCAN+rVV10; in r²SCAN+rVV10 its class is unchecked against measurements; its own record has a doubt; in RPA its class is unchecked against measurements. ", "RPA": -0.11, "r²SCAN+rVV10": -0.15, "rev-vdW-DF2": -0.14, "vdW-DF2": -0.16}], "agreement": {"margin": 0.05, "all methods": {"on_each_member's_sign": {"agree": 4, "disagree": 0}, "on_each_pair's_order": {"agree": 0, "disagree": 0, "too_close_to_tell": 6}}, "r²SCAN+rVV10 against RPA": {"on_each_member's_sign": {"agree": 4, "disagree": 0}, "on_each_pair's_order": {"agree": 1, "disagree": 0, "too_close_to_tell": 5}, "mean_difference": -0.055, "mean_absolute_difference_as_percent_of_the_mean_size": 36.1, "mean_absolute_difference_in_changes_between_members_as_percent_of_their_mean_size": null}, "rev-vdW-DF2 against RPA": {"on_each_member's_sign": {"agree": 4, "disagree": 0}, "on_each_pair's_order": {"agree": 1, "disagree": 0, "too_close_to_tell": 5}, "mean_difference": -0.0375, "mean_absolute_difference_as_percent_of_the_mean_size": 24.6, "mean_absolute_difference_in_changes_between_members_as_percent_of_their_mean_size": null}, "vdW-DF2 against RPA": {"on_each_member's_sign": {"agree": 4, "disagree": 0}, "on_each_pair's_order": {"agree": 0, "disagree": 0, "too_close_to_tell": 6}, "mean_difference": -0.045, "mean_absolute_difference_as_percent_of_the_mean_size": 29.5, "mean_absolute_difference_in_changes_between_members_as_percent_of_their_mean_size": null}}}]}